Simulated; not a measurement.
{"formula": "Ag3Ga3SiSe8", "space_group": "P-4", "property": "infrared spectrum", "method": {"name": "r²SCAN+rVV10, from the harmonic vibrations at Γ and the Born charges, with the response to a field in r²SCAN", "program": "dft", "known_error": "In our tests of r²SCAN on 200 measured infrared and Raman lines of 41 crystals, half of the frequencies were within 1.6% and nine in ten within 7%, soft ones worst, but no intensity was compared with a measurement."}, "notes": ["By symmetry, the optical modes are 8A, seen in Raman spectra alone; and 10B + 12E, seen in both Raman and infrared spectra.", "Only a few kinds of bond are examined in naming a mode's motion, so it may also stretch others.", "The lines are at their harmonic, transverse frequencies. Stability away from Γ wasn't calculated. Intensities are areas, averaged over directions and for a mole of the formula as it's written. A relative one has the largest as 100, and is null where symmetry forbids the line. Brackets give the direction of the field that is absorbed. Only the main shares of the kinetic energy are given.", "The remaining notes are on the crystal's structure and ground state.", "r²SCAN+rVV10 puts Cu's and Ag's filled d levels too high, so such a compound's gap is typically 0.6 to 1.1 eV too narrow, and can close."], "caution": "Some of these results are doubtful; see the notes after them.", "values": {"infrared_active_lines": 22, "strongest_line_cm-1": 431, "its_intensity_km_per_mol": 644, "total_intensity_km_per_mol": 2939, "highest_polar_longitudinal_frequency_cm-1": 439, "lines": [{"frequency_cm-1": 22, "symmetry": "E (⊥ c)", "relative_intensity": 0, "raman_active": true, "kinetic_energy": "Ag 66%, Se 32%"}, {"frequency_cm-1": 37, "symmetry": "E (⊥ c)", "relative_intensity": 0, "raman_active": true, "kinetic_energy": "Ag 56%, Se 38%"}, {"frequency_cm-1": 49, "symmetry": "A", "relative_intensity": null, "raman_active": true, "kinetic_energy": "Ag 75%, Se 19%"}, {"frequency_cm-1": 49, "symmetry": "B (∥ c)", "relative_intensity": 0, "raman_active": true, "kinetic_energy": "Ag 69%, Se 19%"}, {"frequency_cm-1": 60, "symmetry": "B (∥ c)", "relative_intensity": 0, "raman_active": true, "kinetic_energy": "Ag 62%, Ga 19%, Se 18%"}, {"frequency_cm-1": 62, "symmetry": "E (⊥ c)", "relative_intensity": 2, "raman_active": true, "kinetic_energy": "Se 46%, Ag 32%, Ga 22%"}, {"frequency_cm-1": 75, "symmetry": "E (⊥ c)", "relative_intensity": 1, "raman_active": true, "kinetic_energy": "Se 54%, Ga 36%"}, {"frequency_cm-1": 96, "symmetry": "A", "relative_intensity": null, "raman_active": true, "kinetic_energy": "Se 64%, Ga 32%"}, {"frequency_cm-1": 101, "symmetry": "E (⊥ c)", "relative_intensity": 2, "raman_active": true, "kinetic_energy": "Se 51%, Ga 27%, Ag 17%"}, {"frequency_cm-1": 117, "symmetry": "B (∥ c)", "relative_intensity": 2, "raman_active": true, "kinetic_energy": "Se 72%, Ga 24%"}, {"frequency_cm-1": 133, "symmetry": "B (∥ c)", "relative_intensity": 2, "raman_active": true, "kinetic_energy": "Se 79%"}, {"frequency_cm-1": 136, "symmetry": "E (⊥ c)", "relative_intensity": 4, "raman_active": true, "kinetic_energy": "Ag 40%, Se 38%, Ga 22%"}, {"frequency_cm-1": 142, "symmetry": "A", "relative_intensity": null, "raman_active": true, "kinetic_energy": "Se 84%"}, {"frequency_cm-1": 154, "symmetry": "B (∥ c)", "relative_intensity": 26, "raman_active": true, "kinetic_energy": "Se 72%, Ag 19%"}, {"frequency_cm-1": 155, "symmetry": "E (⊥ c)", "relative_intensity": 11, "raman_active": true, "kinetic_energy": "Se 64%, Ag 26%"}, {"frequency_cm-1": 157, "symmetry": "A", "relative_intensity": null, "raman_active": true, "kinetic_energy": "Se 88%"}, {"frequency_cm-1": 160, "symmetry": "E (⊥ c)", "relative_intensity": 8, "raman_active": true, "kinetic_energy": "Se 68%, Ag 31%"}, {"frequency_cm-1": 165, "symmetry": "B (∥ c)", "relative_intensity": 1, "raman_active": true, "kinetic_energy": "Se 68%"}, {"frequency_cm-1": 177, "symmetry": "A", "relative_intensity": null, "raman_active": true, "kinetic_energy": "Se 100%"}, {"frequency_cm-1": 195, "symmetry": "A", "relative_intensity": null, "raman_active": true, "kinetic_energy": "Se 96%"}, {"frequency_cm-1": 198, "symmetry": "B (∥ c)", "relative_intensity": 1, "raman_active": true, "kinetic_energy": "Se 97%"}, {"frequency_cm-1": 218, "symmetry": "A", "relative_intensity": null, "raman_active": true, "kinetic_energy": "Se 98%"}, {"frequency_cm-1": 242, "symmetry": "E (⊥ c)", "relative_intensity": 83, "raman_active": true, "kinetic_energy": "Ga 53%, Se 47%", "motion": "stretches Ga–Se"}, {"frequency_cm-1": 245, "symmetry": "E (⊥ c)", "relative_intensity": 89, "raman_active": true, "kinetic_energy": "Se 54%, Ga 46%", "motion": "stretches Ga–Se"}, {"frequency_cm-1": 246, "symmetry": "B (∥ c)", "relative_intensity": 20, "raman_active": true, "kinetic_energy": "Ga 51%, Se 49%", "motion": "stretches Ga–Se"}, {"frequency_cm-1": 250, "symmetry": "B (∥ c)", "relative_intensity": 54, "raman_active": true, "kinetic_energy": "Se 54%, Ga 45%", "motion": "stretches Ga–Se"}, {"frequency_cm-1": 254, "symmetry": "E (⊥ c)", "relative_intensity": 2, "raman_active": true, "kinetic_energy": "Ga 60%, Se 40%", "motion": "stretches Ga–Se"}, {"frequency_cm-1": 259, "symmetry": "A", "relative_intensity": null, "raman_active": true, "kinetic_energy": "Se 52%, Ga 48%", "motion": "stretches Ga–Se"}, {"frequency_cm-1": 365, "symmetry": "B (∥ c)", "relative_intensity": 47, "raman_active": true, "kinetic_energy": "Si 80%, Se 19%", "motion": "stretches Si–Se"}, {"frequency_cm-1": 431, "symmetry": "E (⊥ c)", "relative_intensity": 100, "raman_active": true, "kinetic_energy": "Si 83%, Se 15%", "motion": "stretches Si–Se"}]}, "structure": {"cell": {"a": 5.967, "c": 10.415}, "sites": [["Ag", "1a", 0, 0, 0], ["Ag", "2g", 0, 0.5, 0.2648], ["Ga", "1c", 0.5, 0.5, 0], ["Ga", "2g", 0, 0.5, 0.7375], ["Si", "1b", 0, 0, 0.5], ["Se", "4h", 0.2226, 0.2548, 0.6032], ["Se", "4h", 0.2504, 0.7192, 0.8683]], "relaxed_in": "r²SCAN+rVV10", "starting_structure": "a guess, made by putting other elements into another crystal's structure, and relaxing or resizing it with learned potentials"}, "ground_state": {"method": "r²SCAN+rVV10", "program": "dft", "energy_above_hull_meV_per_atom": 3, "magnetic_order": "none"}, "notes_on_the_results": {"notes": ["The second strongest line, at 245 cm⁻¹, is 89% as strong as the strongest, so a small error could make them change places.", "The Born charges, as means over directions and each element's atoms, are 1.13 for Ag, 2.71 for Ga, 2.74 for Si and −1.78 for Se. A line's dipole needn't follow from the mean Born charges, since their principal values run from −2.68 to −0.96 for Se."]}, "run_times": {"this_property": ["r²SCAN+rVV10 finite-difference Γ-point phonons with their ground state (15 atoms, 75 k-points): 7.9 min on 16 vCPUs (Intel Xeon).", "r²SCAN DFPT permittivity and Born charges with their ground state (15 atoms, 75 k-points, further k-points of its own for the field's response): 93 s on 16 vCPUs (Intel Xeon).", "Together these used 2.5 vCPU-hours."]}}